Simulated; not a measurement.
{"material": "Im-3m Ta(111) on P6₃/m Ca₅P₃O₁₂F(0001)", "family": "metals on semiconductors and insulators", "design": {"substrate": "Ca5P3O12F", "film": "Ta", "fit": 1}, "method": "One abrupt interface between two stoichiometric slabs in vacuum, at 0 K, with the film strained to the substrate. Indices are on the axes of each space group's standard setting. Each crystal was relaxed beforehand in r²SCAN+rVV10 in VASP. The learned potential PET-MAD ranked its faces and endings, and with D3 chose the arrangement, and but for magnetic metals and some other magnets set the film's thinning and inner displacements and each slab's far face, which DFT holds as they are. r²SCAN+rVV10 in our DFT code (PAW, 480 eV, dipole correction) relaxed up to 6 Å on each side of the interface, and the same atoms of each slab alone, for up to three pairs of endings. The values are those of the pair with the highest work of separation less the cost of its two cuts, which is the potential's less what the bare slabs gain in DFT. Band edges are those of the unstrained bulk crystals in HSE06, plus any spin–orbit shift from r²SCAN in VASP, lined up by the atoms' potentials in each slab's middle, and followed to the interface along any field there.", "check_against_measurements": {"summary": "The barriers were compared with published measurements on 249 pairs, whatever face was measured and with a pair's two barriers related by its measured gap, and were 0.45 eV off for electrons and 0.53 for holes (root mean square), with the largest misses on wide gaps. Their differences between two substrates under one metal beat predicting none, though for electrons only narrowly without the gaps of over 5 eV, but those between two metals on one substrate didn't: they were 0.44 eV off against 0.38, though 70% of those measured at 0.2 eV or more had the right sign. The works were compared with those of 62 pairs, mostly from liquid drops on ceramics or glass and then raised by 28% (the median by which the solid metals' calculated surface energies exceed their liquids' measured surface tensions), and were 0.76 J/m² too high on average, most of all on nitrides, SiC and diamond, and their differences were worse than predicting none (1.04 against 0.54 J/m²). The dipole is unchecked. Where two metals' barriers were calculated to differ by 0.65 eV or more, the measured difference was typically a third of that, so a ranking of metals is the calculation's, and may not hold in real contacts. The 25 electron barriers that were calculated at 0.6 eV or less, with 1.5 eV or more for holes, were 0.5 eV too low on average. About a fifth of the library was added after this comparison: most of its magnets, ordered alloys and semimetals, every crystal of over 24 atoms, and those with Pr, Nd or a noble gas. Eleven electron barriers with those metals, seven of them Cr's, were then 0.77 eV off, or 0.43 without Cr on BN, which was 2.2 eV too low. Three more were stopped unfinished.", "properties": {"electron barrier": {"bar": "missed, with an error in a change of substrate of 0.63 eV, against a bar of 0.40 and 1.31 for predicting no change", "least_change_taken_as_resolved": "0.65 eV"}, "hole barrier": {"bar": "missed, with an error in a change of substrate of 0.80 eV, against a bar of 0.40 and 1.71 for predicting no change", "least_change_taken_as_resolved": "0.8 eV"}}, "failed": {"a barrier's change between two metals on one substrate": "an error of 0.44 eV, against a bar of 0.40 and 0.38 for predicting no change", "work of separation": "an error in a change of 1.04 J/m², against a bar of 0.45 and 0.54 for predicting no change"}}, "known_limit": "Against measurements of liquid metals on crystals with a gap, this method's works of separation did worse than predicting no change. They are those of ideal, clean faces, and can be many times the measured ones, above all on diamond, SiC and nitrides.", "warnings": ["Only those faces of Ca₅P₃O₁₂F that have small cells were tried, so it may have one of lower energy.", "Nothing tests how far the two crystals would react in time, or whether this interface could be grown. Other faces, endings or oxygen contents can give very different values."], "caution": "Some of these results are doubtful; see the notes after them.", "substrate": {"formula": "Ca5P3O12F", "space_group": "P6_3/m", "lattice_lengths_A": [9.32, 9.32, 6.859], "face": "(0001)", "cells_in_the_ending": 1, "outer_planes_before_relaxing": "Ca, O₃ at 0.5 Å, Ca₃P₃O₆F at 1.7 Å, O₃ at 3.0 Å (the cut goes through a plane of Ca₂, and leaves it partly filled, with Ca)", "on_the_relaxed_bare_face": "each element's outermost atom lies at a depth of 0.0 Å for Ca, 0.2 Å for O, 1.3 Å for F and 1.4 Å for P", "hse06_gap_eV": 7.54, "r2scan_rvv10_gap_without_spin_orbit_coupling_eV": 6.38, "spin_orbit_coupling_included": false, "bare_ionisation_energy_eV": 7.17, "bare_electron_affinity_eV": -0.38}, "film": {"formula": "Ta", "space_group": "Im-3m", "lattice_lengths_A": [3.294, 3.294, 3.294], "face": "(111)", "cells_in_the_ending": 1, "outer_planes_before_relaxing": "Ta, Ta at 1.0 Å, Ta at 1.9 Å, Ta at 2.9 Å", "note": "The lattice lengths are the unstrained crystal's, and the bare levels the strained film's.", "bare_work_function_eV": 3.95}, "fit": "4 cells of Ta(111) on 1 of Ca₅P₃O₁₂F(0001), with [1-10] along [11-20], in 75.2 Å² and 178 atoms; the film is strained by +0.0% and +0.0% in the plane and +0.1% along its normal", "values": {"electron_barrier_eV": 2.67, "hole_barrier_eV": 4.88, "work_of_separation_J_per_m2": 1.35, "shortest_distance_across_A": 2.1, "interface_dipole_eV": 1.65}, "standard_errors": {}, "definitions": {"electron_barrier_eV": "The substrate's conduction edge less the Fermi level.", "hole_barrier_eV": "The Fermi level less the substrate's valence edge.", "work_of_separation_J_per_m2": "The energy to part the interface into two relaxed slabs, with the film still strained.", "shortest_distance_across_A": "The shortest distance between an atom of the substrate and one of the film.", "interface_dipole_eV": "How far joining raises the film's levels against the substrate's, from where a common vacuum level puts them."}, "search": ["the learned potential PET-MAD, with D3's dispersion, relaxed 32 placings, and has a work of separation of 1.44 J/m² for this one", "Ca₅P₃O₁₂F ends, before relaxing and in one cell of its face, in Ca, O₃ at 0.5 Å, Ca₃P₃O₆F at 1.7 Å, O₃ at 3.0 Å (the cut goes through a plane of Ca₂, and leaves it partly filled, with Ca)"], "other_endings": [], "bonding": "shortest distance across 2.10 Å (Ta–O, the film's atom first); contacts within 1.17 times their covalent radii and 0.7 Å of both atoms' shortest: Ta–O 4.0 per nm² at 2.10 Å, Ta–Ca 5.3 per nm² at 3.34–3.64 Å", "structure": {"cell_A": [[9.32, 0.0, 0.0], [-4.66, 8.071, 0.0], [0.0, 0.0, 46.08]], "symbols": "Ca O O O Ca Ca Ca P P P O O O O O O F O O O Ca Ca O O O Ca Ca Ca P P P O O O O O O F O O O Ca Ca O O O Ca Ca Ca P P P O O O O O O F O O O Ca Ca O O O Ca Ca Ca P P P O O O O O O F O O O Ca Ca O O O Ca Ca Ca P P P O O O O O O F O O O Ca Ca O O O Ca Ca Ca P P P O O O O O O F O O O Ca Ta Ta Ta Ta Ta Ta Ta Ta Ta Ta Ta Ta Ta Ta Ta Ta Ta Ta Ta Ta Ta Ta Ta Ta Ta Ta Ta Ta Ta Ta Ta Ta Ta Ta Ta Ta Ta Ta Ta Ta Ta Ta Ta Ta Ta Ta Ta Ta Ta Ta Ta Ta", "substrate_atoms": 126, "positions_from_the_learned_potential_A": [[-0.0, 5.38, 6.64], [1.78, 7.11, 6.79], [0.6, 2.98, 6.79], [-2.39, 6.06, 6.79], [3.58, 6.06, 8.13], [2.27, 0.08, 8.13], [8.11, 1.94, 8.13], [-2.68, 5.19, 8.03], [1.51, 3.16, 8.03], [1.17, 7.8, 8.03], [2.84, 2.43, 7.93], [5.79, 1.25, 7.94], [5.34, 4.39, 7.94], [-0.25, 7.18, 8.19], [-1.43, 4.27, 8.2], [1.67, 4.7, 8.19], [9.32, 0.0, 7.9], [0.73, 2.65, 9.27], [-2.73, 6.12, 9.27], [1.99, 7.37, 9.27], [4.66, 2.69, 9.51], [0.0, 5.38, 9.86], [3.88, 5.35, 10.26], [7.36, 2.03, 10.26], [2.74, 0.69, 10.26], [1.09, 2.0, 11.48], [2.38, 8.01, 11.48], [-3.47, 6.12, 11.48], [7.32, 2.97, 11.48], [3.09, 4.85, 11.48], [3.57, 0.25, 11.48], [1.67, 5.43, 11.49], [-0.88, 6.8, 11.49], [-0.79, 3.91, 11.49], [4.92, 1.0, 11.43], [6.0, 3.76, 11.43], [3.06, 3.31, 11.43], [-4.66, 8.07, 11.5], [2.78, 0.69, 12.72], [3.87, 5.31, 12.72], [7.33, 2.06, 12.72], [0.0, 5.38, 13.19], [4.66, 2.69, 13.2], [1.88, 7.38, 13.67], [0.79, 2.76, 13.67], [-2.67, 6.01, 13.67], [3.57, 6.06, 14.91], [2.28, 0.06, 14.91], [8.13, 1.95, 14.91], [-2.66, 5.1, 14.91], [1.58, 3.22, 14.91], [1.09, 7.83, 14.91], [2.99, 2.63, 14.91], [5.54, 1.28, 14.91], [5.44, 4.16, 14.91], [-0.27, 7.09, 14.91], [-1.34, 4.3, 14.91], [1.61, 4.76, 14.91], [0.0, 0.0, 14.91], [0.79, 2.76, 16.15], [-2.67, 6.01, 16.15], [1.88, 7.38, 16.15], [4.66, 2.69, 16.62], [0.0, 5.38, 16.63], [3.87, 5.31, 17.1], [7.33, 2.06, 17.1], [2.78, 0.69, 17.1], [1.09, 2.01, 18.34], [2.38, 8.01, 18.34], [-3.47, 6.12, 18.34], [7.32, 2.97, 18.34], [3.08, 4.85, 18.34], [3.57, 0.24, 18.34], [1.67, 5.44, 18.34], [-0.88, 6.79, 18.34], [-0.78, 3.91, 18.34], [4.93, 0.98, 18.34], [6.0, 3.77, 18.34], [3.05, 3.31, 18.34], [0.0, 0.0, 18.34], [2.78, 0.69, 19.58], [3.87, 5.31, 19.58], [7.33, 2.06, 19.58], [0.0, 5.38, 20.05], [4.66, 2.69, 20.06], [1.88, 7.38, 20.53], [0.79, 2.76, 20.53], [-2.67, 6.01, 20.53], [3.57, 6.07, 21.72], [2.28, 0.06, 21.72], [8.13, 1.95, 21.72], [-2.65, 5.1, 21.77], [1.57, 3.23, 21.77], [1.08, 7.82, 21.77], [2.99, 2.64, 21.79], [5.55, 1.27, 21.8], [5.45, 4.16, 21.79], [-0.27, 7.08, 21.81], [-1.33, 4.3, 21.82], [1.61, 4.77, 21.81], [9.32, 0.0, 21.8], [0.77, 2.76, 23.0], [-2.66, 6.03, 23.0], [1.88, 7.36, 23.0], [4.66, 2.69, 23.43], [0.0, 5.38, 23.63], [3.92, 5.36, 23.98], [7.35, 1.99, 23.98], [2.71, 0.72, 23.98], [1.04, 2.02, 25.08], [2.39, 7.96, 25.09], [-3.43, 6.15, 25.09], [7.37, 2.91, 25.21], [3.12, 4.92, 25.21], [3.5, 0.24, 25.21], [1.78, 5.63, 25.31], [-1.11, 6.8, 25.3], [-0.67, 3.71, 25.31], [4.88, 0.91, 25.18], [6.09, 3.77, 25.18], [3.01, 3.38, 25.18], [4.66, 8.06, 25.15], [2.71, 0.85, 26.43], [4.05, 5.3, 26.43], [7.22, 1.91, 26.44], [4.67, 2.69, 26.78], [4.67, 5.38, 39.44], [4.68, 2.69, 38.7], [-2.31, 4.03, 37.95], [0.01, 5.38, 36.84], [4.67, 2.69, 35.94], [-2.32, 4.04, 34.98], [4.67, 5.38, 34.03], [4.67, 2.69, 33.07], [-2.32, 4.05, 32.12], [4.66, 5.37, 31.22], [4.67, 2.68, 30.11], [6.93, 4.08, 29.37], [4.48, 5.45, 28.48], [0.01, 5.38, 39.44], [0.02, 2.69, 38.7], [2.35, 4.03, 37.95], [4.67, 5.38, 36.84], [0.01, 2.69, 35.94], [2.34, 4.04, 34.98], [0.01, 5.38, 34.03], [0.0, 2.68, 33.08], [2.33, 4.02, 32.12], [0.01, 5.38, 31.16], [-0.01, 2.69, 30.1], [2.32, 3.94, 29.37], [0.01, 5.37, 28.54], [7.0, 1.35, 39.44], [2.35, 6.73, 38.7], [-4.64, 8.07, 37.95], [2.34, 1.35, 36.84], [2.34, 6.73, 35.94], [-4.65, 8.07, 34.98], [7.0, 1.34, 34.03], [2.35, 6.72, 33.08], [-4.65, 8.07, 32.13], [7.0, 1.36, 31.22], [2.34, 6.7, 30.11], [-4.65, 8.06, 29.4], [7.15, 1.47, 28.48], [2.34, 1.35, 39.44], [-2.31, 6.73, 38.7], [0.02, 8.07, 37.95], [7.0, 1.35, 36.84], [-2.32, 6.73, 35.94], [0.01, 8.07, 34.98], [2.34, 1.34, 34.03], [-2.32, 6.73, 33.08], [0.02, 8.06, 32.12], [2.35, 1.33, 31.22], [-2.31, 6.73, 30.11], [4.75, 0.02, 29.36], [2.37, 1.14, 28.48]], "relaxed_positions_A": [[-0.0, 5.38, 6.64], [1.78, 7.11, 6.79], [0.6, 2.98, 6.79], [-2.39, 6.06, 6.79], [3.58, 6.06, 8.13], [2.27, 0.08, 8.13], [8.11, 1.94, 8.13], [-2.68, 5.19, 8.03], [1.51, 3.16, 8.03], [1.17, 7.8, 8.03], [2.84, 2.43, 7.93], [5.79, 1.25, 7.94], [5.34, 4.39, 7.94], [-0.25, 7.18, 8.19], [-1.43, 4.27, 8.2], [1.67, 4.7, 8.19], [9.32, 0.0, 7.9], [0.73, 2.65, 9.27], [-2.73, 6.12, 9.27], [1.99, 7.37, 9.27], [4.66, 2.69, 9.51], [0.0, 5.38, 9.86], [3.88, 5.35, 10.26], [7.36, 2.03, 10.26], [2.74, 0.69, 10.26], [1.09, 2.0, 11.48], [2.38, 8.01, 11.48], [-3.47, 6.12, 11.48], [7.32, 2.97, 11.48], [3.09, 4.85, 11.48], [3.57, 0.25, 11.48], [1.67, 5.43, 11.49], [-0.88, 6.8, 11.49], [-0.79, 3.91, 11.49], [4.92, 1.0, 11.43], [6.0, 3.76, 11.43], [3.06, 3.31, 11.43], [-4.66, 8.07, 11.5], [2.78, 0.69, 12.72], [3.87, 5.31, 12.72], [7.33, 2.06, 12.72], [0.0, 5.38, 13.19], [4.66, 2.69, 13.2], [1.88, 7.38, 13.67], [0.79, 2.76, 13.67], [-2.67, 6.01, 13.67], [3.57, 6.06, 14.91], [2.28, 0.06, 14.91], [8.13, 1.95, 14.91], [-2.66, 5.1, 14.91], [1.58, 3.22, 14.91], [1.09, 7.83, 14.91], [2.99, 2.63, 14.91], [5.54, 1.28, 14.91], [5.44, 4.16, 14.91], [-0.27, 7.09, 14.91], [-1.34, 4.3, 14.91], [1.61, 4.76, 14.91], [0.0, 0.0, 14.91], [0.79, 2.76, 16.15], [-2.67, 6.01, 16.15], [1.88, 7.38, 16.15], [4.66, 2.69, 16.62], [0.0, 5.38, 16.63], [3.87, 5.31, 17.1], [7.33, 2.06, 17.1], [2.78, 0.69, 17.1], [1.09, 2.01, 18.34], [2.38, 8.01, 18.34], [-3.47, 6.12, 18.34], [7.32, 2.97, 18.34], [3.08, 4.85, 18.34], [3.57, 0.24, 18.34], [1.67, 5.44, 18.34], [-0.88, 6.79, 18.34], [-0.78, 3.91, 18.34], [4.93, 0.98, 18.34], [6.0, 3.77, 18.34], [3.05, 3.31, 18.34], [0.0, 0.0, 18.34], [2.78, 0.69, 19.58], [3.87, 5.31, 19.58], [7.33, 2.06, 19.58], [0.0, 5.38, 20.05], [4.66, 2.69, 20.06], [1.88, 7.38, 20.53], [0.79, 2.76, 20.53], [-2.67, 6.01, 20.53], [3.57, 6.07, 21.76], [2.28, 0.06, 21.76], [8.13, 1.94, 21.76], [-2.65, 5.1, 21.77], [1.57, 3.23, 21.77], [1.08, 7.82, 21.77], [3.0, 2.66, 21.76], [5.52, 1.27, 21.76], [5.46, 4.14, 21.76], [-0.27, 7.07, 21.8], [-1.33, 4.3, 21.8], [1.6, 4.77, 21.8], [9.32, 0.0, 21.71], [0.79, 2.74, 23.0], [-2.69, 6.02, 23.0], [1.9, 7.39, 23.0], [4.66, 2.69, 23.45], [0.0, 5.38, 23.63], [3.95, 5.3, 23.92], [7.28, 2.0, 23.93], [2.75, 0.77, 23.93], [1.04, 2.04, 25.17], [2.37, 7.94, 25.18], [-3.4, 6.15, 25.17], [7.34, 2.92, 25.16], [3.12, 4.9, 25.15], [3.52, 0.25, 25.15], [1.78, 5.59, 25.21], [-1.08, 6.81, 25.21], [-0.7, 3.73, 25.22], [4.9, 0.93, 25.17], [6.07, 3.78, 25.17], [3.02, 3.36, 25.18], [4.66, 8.07, 25.02], [2.7, 0.82, 26.37], [4.02, 5.33, 26.37], [7.26, 1.93, 26.38], [4.67, 2.69, 26.8], [4.7, 5.36, 39.38], [4.7, 2.66, 38.64], [-2.29, 4.01, 37.9], [0.04, 5.36, 36.79], [4.7, 2.67, 35.89], [-2.29, 4.01, 34.93], [4.69, 5.35, 33.97], [4.67, 2.67, 33.02], [-2.35, 4.05, 32.09], [4.64, 5.37, 31.17], [4.64, 2.68, 30.15], [6.85, 4.11, 29.33], [4.33, 5.48, 28.44], [0.04, 5.36, 39.38], [0.04, 2.66, 38.64], [2.37, 4.01, 37.9], [4.7, 5.36, 36.79], [0.04, 2.67, 35.89], [2.37, 4.01, 34.93], [0.03, 5.35, 33.97], [0.0, 2.67, 33.0], [2.32, 4.0, 32.09], [-0.01, 5.37, 31.17], [-0.04, 2.71, 30.08], [2.32, 3.9, 29.31], [-0.02, 5.35, 28.57], [7.03, 1.32, 39.38], [2.37, 6.7, 38.64], [-4.62, 8.04, 37.9], [2.37, 1.32, 36.79], [2.37, 6.7, 35.89], [-4.62, 8.05, 34.93], [7.02, 1.32, 33.97], [2.35, 6.71, 33.0], [-4.65, 8.07, 32.09], [6.99, 1.36, 31.18], [2.32, 6.69, 30.08], [-4.67, 8.07, 29.32], [7.22, 1.56, 28.45], [2.37, 1.32, 39.38], [-2.29, 6.7, 38.64], [0.04, 8.04, 37.9], [7.03, 1.32, 36.79], [-2.29, 6.7, 35.89], [0.04, 8.05, 34.93], [2.36, 1.32, 33.97], [-2.32, 6.72, 33.0], [0.03, 8.05, 32.09], [2.35, 1.32, 31.18], [-2.32, 6.74, 30.08], [4.77, 0.04, 29.31], [2.41, 1.02, 28.45]], "largest_force_eV_per_A": 0.07}, "notes_on_the_results": {"warnings": ["Ca₅P₃O₁₂F's bare levels, and so the dipole, are those of its partly filled plane, and may be far from a real surface's. So may the line-up, where the crystals hardly bond."]}, "run_times": ["structure search with the learned potential PET-MAD and D3 (178 atoms): 539 s on 16 vCPUs (AMD EPYC).", "r²SCAN+rVV10 potentials and edges of a bulk crystal in our DFT code (42 atoms): 20 s on 16 vCPUs (AMD EPYC).", "HSE06 band edges of a bulk crystal in our DFT code (42 atoms): 17 s on 60 vCPUs (AMD EPYC).", "r²SCAN+rVV10 relaxation of a slab in our DFT code, 3 runs (52 to 178 atoms): 92 to 1,357 s each on 16 vCPUs (Intel Xeon).", "r²SCAN+rVV10 single point of a slab in our DFT code, 3 runs (52 to 178 atoms): 33 to 629 s each on 16 vCPUs (Intel Xeon)."]}